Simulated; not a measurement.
{"material": "R3m GeTe(11-20) on Imma Zn₂SnO₄(010) [spinel (110)]", "family": "junctions of semiconductors and insulators", "design": {"substrate": "Zn2SnO4", "film": "GeTe", "fit": 1}, "method": "One abrupt interface between two stoichiometric slabs in vacuum, at 0 K, with the film strained to the substrate. Indices are on the axes of each space group's standard setting. Each crystal was relaxed beforehand in r²SCAN+rVV10 in VASP. The learned potential PET-MAD ranked its faces and endings, and with D3 chose the arrangement, and but for magnetic metals and some other magnets set the film's thinning and inner displacements and each slab's far face, which DFT holds as they are. r²SCAN+rVV10 in our DFT code (PAW, 480 eV, dipole correction) relaxed up to 6 Å on each side of the interface, and the same atoms of each slab alone, for up to three pairs of endings. The values are those of the pair with the highest work of separation less the cost of its two cuts, which is the potential's less what the bare slabs gain in DFT. Band edges are those of the unstrained bulk crystals in HSE06, plus any spin–orbit shift, lined up by the atoms' potentials in each slab's middle, and followed to the interface along any field there. The spin–orbit shifts of GeTe are HSE06's own, on that build. They're how far the whole zone's edges move, against the mean potential, when the coupling is turned on. The spin–orbit shifts of Zn₂SnO₄ are from r²SCAN in VASP.", "check_against_measurements": {"summary": "The valence offsets were compared with published measurements on 103 pairs, whatever face was measured, and the conduction offsets on 40, many of them derived from measured gaps. They were 0.91 and 0.93 eV off (root mean square). Half of the valence offsets were within 0.38 eV, but 19 missed by over 1 eV, and the worst by 3.9 eV. Sorted afterwards, those with a face that is said to be made neutral by a partly filled plane, or with a warning of a field, did no better than predicting no change, and those with a gap of over 6 eV were about 1.2 eV off. The work and the dipole are unchecked. About a fifth of the library was added after this comparison: most of its magnets, ordered alloys and semimetals, every crystal of over 24 atoms, and those with Pr, Nd or a noble gas.", "properties": {"valence offset": {"bar": "missed, with a mean error in a change of 0.92 eV, against a bar of 0.35 and 1.76 for predicting no change", "least_change_taken_as_resolved": "0.95 eV"}, "conduction offset": {"bar": "missed, with a mean error in a change of 0.70 eV, against a bar of 0.35 and 1.42 for predicting no change", "least_change_taken_as_resolved": "0.95 eV"}}}, "known_limit": "Our DFT code often warns that a k-mesh, which is shifted off Γ, lacks the crystal's symmetry. For 107 bulk crystals with that warning, the HSE06 gaps were within 0.1 eV of VASP's. Its effect on the slabs is untested.", "warnings": ["Zn₂SnO₄ is a small ordered cell, which stands for a crystal whose mixed atoms are usually disordered. Its gap and band edges may differ from a random one's by a few tenths of an eV.", "Nothing tests how far the two crystals would react in time, or whether this interface could be grown. Other faces, endings or oxygen contents can give very different values."], "caution": "Some of these results are doubtful; see the notes after them.", "substrate": {"formula": "Zn2SnO4", "space_group": "Imma", "lattice_lengths_A": [5.984, 6.236, 8.66], "face": "(010)", "cells_in_the_ending": 1, "outer_planes_before_relaxing": "Sn₂O₄, Zn₄O₄ at 1.7 Å", "on_the_relaxed_bare_face": "each element's outermost atom lies at a depth of 0.0 Å for O, 0.2 Å for Sn and 1.5 Å for Zn", "hse06_gap_eV": 2.82, "r2scan_rvv10_gap_without_spin_orbit_coupling_eV": 1.53, "spin_orbit_coupling_included": true, "bare_ionisation_energy_eV": 7.07, "bare_electron_affinity_eV": 4.26}, "film": {"formula": "GeTe", "space_group": "R3m", "lattice_lengths_A": [4.177, 4.177, 10.751], "face": "(11-20)", "cells_in_the_ending": 1, "outer_planes_before_relaxing": "GeTe, GeTe at 2.1 Å", "on_the_relaxed_bare_face": "each element's outermost atom lies at a depth of 0.0 Å for Te and 0.2 Å for Ge", "note": "The lattice lengths are the unstrained crystal's, and the bare levels the strained film's.", "hse06_gap_eV": 0.6, "r2scan_rvv10_gap_without_spin_orbit_coupling_eV": 0.55, "spin_orbit_coupling_included": true, "bare_ionisation_energy_eV": 4.67, "bare_electron_affinity_eV": 4.07}, "fit": "2 cells of GeTe(11-20) on 1 of Zn₂SnO₄(010), with [2-201] along [100], in 51.8 Å² and 156 atoms; the film is strained by +2.4% and −2.4% in the plane and −0.3% along its normal", "values": {"valence_offset_eV": 2.96, "conduction_offset_eV": 0.75, "work_of_separation_J_per_m2": 1.39, "shortest_distance_across_A": 1.92, "interface_dipole_eV": 0.56, "alignment": "a broken gap (type III), with the lower conduction edge in Zn₂SnO₄ and the higher valence edge in GeTe"}, "standard_errors": {"valence_offset_eV": 0.2, "conduction_offset_eV": 0.2, "interface_dipole_eV": 0.2}, "definitions": {"valence_offset_eV": "The film's valence edge less the substrate's.", "conduction_offset_eV": "The film's conduction edge less the substrate's.", "work_of_separation_J_per_m2": "The energy to part the interface into two relaxed slabs, with the film still strained.", "shortest_distance_across_A": "The shortest distance between an atom of the substrate and one of the film.", "interface_dipole_eV": "How far joining raises the film's levels against the substrate's, from where a common vacuum level puts them.", "standard_errors": "Rough allowances for tied endings, a field in a slab, charge in r²SCAN's bands or a semimetal's gap on the k-mesh. They aren't statistical, and leave out the method's own error."}, "search": ["the learned potential PET-MAD, with D3's dispersion, relaxed 32 placings of 2 pairs of endings, and has a work of separation of 1.46 J/m² for this one", "Zn₂SnO₄ ends, before relaxing and in one cell of its face, in Sn₂O₄, Zn₄O₄ at 1.7 Å", "GeTe ends, before relaxing and in one cell of its face, in GeTe, GeTe at 2.1 Å", "Zn₂SnO₄'s indices are on its ordered cell's axes, and its (010) is the (110) face of its parent spinel"], "other_endings": ["in the same DFT with Zn₂SnO₄ ending in Zn₄O₄, Sn₂O₄ at 1.6 Å, which ranks 0.62 J/m² behind: valence offset +2.33 eV, conduction offset +0.12 eV, dipole −0.14 eV and work of separation 0.78 J/m², with a bare ionisation energy of 7.14 eV for Zn₂SnO₄ and Ge–O nearest across (its joined cell's furthest atom, of Ge, moved 0.96 Å; less sure, for the start of a reaction or of mixing)"], "bonding": "shortest distance across 1.92 Å (Ge–O, the film's atom first); contacts within 1.17 times their covalent radii and 0.7 Å of both atoms' shortest: Ge–O 7.7 per nm² at 1.92–2.00 Å, Te–Sn 3.9 per nm² at 2.83–3.19 Å", "structure": {"cell_A": [[5.984, 0.0, 0.0], [0.0, 8.66, 0.0], [0.0, 0.0, 60.48]], "symbols": "Zn Zn Zn Zn O O O O O O Sn Sn O O Zn Zn Zn Zn O O O O O O Sn Sn O O Zn Zn Zn Zn O O O O O O Sn Sn O O Zn Zn Zn Zn O O O O O O Sn Sn O O Zn Zn Zn Zn O O O O O O Sn Sn O O Zn Zn Zn Zn O O O O O O Sn Sn O O Zn Zn Zn Zn O O O O O O Sn Sn O O Zn Zn Zn Zn O O O O O O Sn Sn O O Ge Te Ge Te Ge Te Ge Te Ge Te Ge Te Ge Te Ge Te Ge Te Ge Te Ge Te Ge Te Ge Te Ge Te Ge Te Ge Te Ge Te Ge Te Ge Te Ge Te Ge Te Ge Te", "substrate_atoms": 112, "positions_from_the_learned_potential_A": [[1.5, 6.5, 7.08], [4.49, 6.49, 7.08], [0.0, 3.57, 7.28], [2.99, 0.75, 7.28], [1.45, 8.42, 6.85], [1.54, 4.57, 6.85], [4.53, 8.42, 6.85], [4.45, 4.57, 6.85], [2.99, 6.36, 8.4], [0.0, 6.63, 8.4], [2.99, 4.29, 8.24], [0.0, 0.03, 8.24], [2.99, 2.26, 8.42], [5.98, 2.07, 8.42], [4.49, 2.16, 9.94], [1.5, 2.16, 9.94], [2.99, 7.51, 9.97], [0.0, 5.48, 9.97], [4.38, 4.27, 9.88], [4.59, 0.06, 9.88], [1.6, 4.27, 9.88], [1.39, 0.06, 9.88], [5.98, 2.04, 11.36], [2.99, 2.29, 11.36], [0.0, 0.0, 11.44], [2.99, 4.33, 11.44], [0.0, 6.62, 11.55], [2.99, 6.37, 11.55], [1.5, 6.49, 13.0], [4.49, 6.49, 13.0], [0.0, 3.11, 13.0], [2.99, 1.22, 13.0], [1.4, 8.65, 13.0], [1.59, 4.34, 13.0], [4.59, 8.65, 13.0], [4.39, 4.34, 13.0], [2.99, 6.37, 14.46], [5.98, 6.62, 14.46], [2.99, 4.33, 14.56], [5.98, 0.0, 14.56], [2.99, 2.29, 14.67], [5.98, 2.04, 14.67], [4.49, 2.16, 16.12], [1.5, 2.16, 16.12], [2.99, 7.44, 16.12], [0.0, 5.55, 16.12], [4.39, 4.32, 16.12], [4.59, 0.01, 16.12], [1.59, 4.32, 16.12], [1.4, 0.01, 16.12], [0.0, 2.04, 17.57], [2.99, 2.29, 17.57], [0.0, 0.0, 17.68], [2.99, 4.33, 17.68], [5.98, 6.62, 17.78], [2.99, 6.37, 17.78], [1.5, 6.49, 19.24], [4.49, 6.49, 19.24], [5.98, 3.11, 19.24], [2.99, 1.22, 19.24], [1.4, 8.65, 19.24], [1.59, 4.34, 19.24], [4.59, 8.65, 19.24], [4.39, 4.34, 19.24], [2.99, 6.37, 20.69], [5.98, 6.62, 20.69], [2.99, 4.33, 20.8], [0.0, 0.0, 20.8], [2.99, 2.29, 20.9], [0.0, 2.04, 20.9], [4.49, 2.16, 22.36], [1.5, 2.16, 22.36], [2.99, 7.44, 22.36], [0.0, 5.55, 22.36], [4.39, 4.32, 22.36], [4.59, 0.01, 22.36], [1.59, 4.32, 22.36], [1.4, 0.01, 22.36], [0.0, 2.04, 23.81], [2.99, 2.29, 23.81], [0.0, 0.0, 23.91], [2.99, 4.33, 23.91], [0.0, 6.62, 24.02], [2.99, 6.37, 24.02], [1.48, 6.48, 25.44], [4.5, 6.47, 25.44], [5.98, 3.11, 25.45], [3.0, 1.26, 25.47], [1.43, 8.65, 25.48], [1.59, 4.34, 25.49], [4.58, 8.66, 25.47], [4.37, 4.33, 25.5], [2.99, 6.36, 26.9], [0.0, 6.63, 26.91], [2.96, 4.32, 27.07], [0.02, 0.03, 27.0], [2.96, 2.27, 27.21], [0.03, 2.06, 27.1], [4.51, 2.23, 28.58], [1.44, 2.2, 28.66], [3.01, 7.75, 28.18], [5.91, 5.51, 28.52], [4.33, 4.32, 28.61], [4.61, 0.03, 28.49], [1.58, 4.37, 28.67], [1.38, 8.61, 28.62], [5.92, 1.96, 29.95], [2.95, 2.31, 30.15], [5.93, 8.64, 30.18], [2.91, 4.41, 30.32], [5.71, 6.58, 30.2], [4.06, 8.38, 31.13], [4.06, 0.32, 53.36], [0.78, 0.3, 53.63], [0.93, 6.91, 51.76], [3.8, 6.77, 51.56], [4.07, 0.51, 49.3], [0.81, 0.33, 49.38], [0.97, 7.1, 47.32], [3.8, 6.83, 47.33], [3.97, 0.61, 45.24], [0.81, 0.33, 45.24], [0.97, 7.1, 43.16], [3.8, 6.83, 43.16], [3.97, 0.61, 41.07], [0.81, 0.33, 41.08], [0.97, 7.1, 38.99], [3.8, 6.83, 38.99], [4.04, 0.48, 36.75], [0.89, 0.34, 36.98], [1.22, 6.74, 34.53], [3.97, 6.88, 34.85], [3.51, 1.43, 31.78], [1.09, 0.31, 32.76], [4.06, 4.65, 53.36], [0.78, 4.63, 53.63], [0.93, 2.58, 51.76], [3.8, 2.44, 51.56], [4.07, 4.84, 49.3], [0.81, 4.66, 49.38], [0.97, 2.77, 47.32], [3.8, 2.5, 47.33], [3.97, 4.94, 45.24], [0.81, 4.66, 45.24], [0.97, 2.77, 43.16], [3.8, 2.5, 43.16], [3.97, 4.94, 41.07], [0.81, 4.66, 41.08], [0.97, 2.77, 38.99], [3.8, 2.5, 38.99], [4.0, 4.81, 36.72], [0.88, 4.69, 36.96], [0.76, 2.76, 34.74], [3.97, 2.56, 34.92], [4.48, 6.49, 31.66], [0.8, 4.59, 32.7]], "relaxed_positions_A": [[1.5, 6.5, 7.08], [4.49, 6.49, 7.08], [0.0, 3.57, 7.28], [2.99, 0.75, 7.28], [1.45, 8.42, 6.85], [1.54, 4.57, 6.85], [4.53, 8.42, 6.85], [4.45, 4.57, 6.85], [2.99, 6.36, 8.4], [0.0, 6.63, 8.4], [2.99, 4.29, 8.24], [0.0, 0.03, 8.24], [2.99, 2.26, 8.42], [5.98, 2.07, 8.42], [4.49, 2.16, 9.94], [1.5, 2.16, 9.94], [2.99, 7.51, 9.97], [0.0, 5.48, 9.97], [4.38, 4.27, 9.88], [4.59, 0.06, 9.88], [1.6, 4.27, 9.88], [1.39, 0.06, 9.88], [5.98, 2.04, 11.36], [2.99, 2.29, 11.36], [0.0, 0.0, 11.44], [2.99, 4.33, 11.44], [0.0, 6.62, 11.55], [2.99, 6.37, 11.55], [1.5, 6.49, 13.0], [4.49, 6.49, 13.0], [0.0, 3.11, 13.0], [2.99, 1.22, 13.0], [1.4, 8.65, 13.0], [1.59, 4.34, 13.0], [4.59, 8.65, 13.0], [4.39, 4.34, 13.0], [2.99, 6.37, 14.46], [5.98, 6.62, 14.46], [2.99, 4.33, 14.56], [5.98, 0.0, 14.56], [2.99, 2.29, 14.67], [5.98, 2.04, 14.67], [4.49, 2.16, 16.12], [1.5, 2.16, 16.12], [2.99, 7.44, 16.12], [0.0, 5.55, 16.12], [4.39, 4.32, 16.12], [4.59, 0.01, 16.12], [1.59, 4.32, 16.12], [1.4, 0.01, 16.12], [0.0, 2.04, 17.57], [2.99, 2.29, 17.57], [0.0, 0.0, 17.68], [2.99, 4.33, 17.68], [5.98, 6.62, 17.78], [2.99, 6.37, 17.78], [1.5, 6.49, 19.24], [4.49, 6.49, 19.24], [5.98, 3.11, 19.24], [2.99, 1.22, 19.24], [1.4, 8.65, 19.24], [1.59, 4.34, 19.24], [4.59, 8.65, 19.24], [4.39, 4.34, 19.24], [2.99, 6.37, 20.69], [5.98, 6.62, 20.69], [2.99, 4.33, 20.8], [0.0, 0.0, 20.8], [2.99, 2.29, 20.9], [0.0, 2.04, 20.9], [4.49, 2.16, 22.36], [1.5, 2.16, 22.36], [2.99, 7.44, 22.36], [0.0, 5.55, 22.36], [4.39, 4.32, 22.36], [4.59, 0.01, 22.36], [1.59, 4.32, 22.36], [1.4, 0.01, 22.36], [0.0, 2.04, 23.81], [2.99, 2.29, 23.81], [0.0, 0.0, 23.91], [2.99, 4.33, 23.91], [0.0, 6.62, 24.02], [2.99, 6.37, 24.02], [1.48, 6.47, 25.45], [4.5, 6.47, 25.46], [5.98, 3.12, 25.46], [3.0, 1.25, 25.48], [1.42, 8.65, 25.46], [1.6, 4.34, 25.48], [4.59, 8.66, 25.46], [4.37, 4.33, 25.49], [2.99, 6.36, 26.89], [0.0, 6.63, 26.9], [2.97, 4.31, 27.07], [0.03, 0.02, 27.0], [2.96, 2.27, 27.19], [0.03, 2.05, 27.09], [4.52, 2.22, 28.59], [1.44, 2.19, 28.65], [3.02, 7.73, 28.19], [5.91, 5.5, 28.53], [4.34, 4.32, 28.6], [4.62, 0.03, 28.48], [1.58, 4.37, 28.64], [1.39, 8.6, 28.6], [5.94, 1.95, 29.94], [2.96, 2.31, 30.13], [5.95, 8.64, 30.19], [2.88, 4.39, 30.33], [5.74, 6.59, 30.19], [4.06, 8.36, 31.09], [3.95, 0.34, 53.39], [0.66, 0.32, 53.66], [0.81, 6.93, 51.78], [3.68, 6.79, 51.58], [3.95, 0.53, 49.32], [0.7, 0.35, 49.4], [0.86, 7.12, 47.34], [3.69, 6.85, 47.35], [3.85, 0.63, 45.26], [0.7, 0.36, 45.26], [0.86, 7.12, 43.18], [3.69, 6.85, 43.18], [3.85, 0.63, 41.1], [0.7, 0.36, 41.1], [0.86, 7.12, 39.01], [3.69, 6.85, 39.02], [3.98, 0.58, 36.78], [0.82, 0.34, 36.97], [1.16, 6.75, 34.48], [3.93, 6.92, 34.86], [3.52, 1.41, 31.78], [1.11, 0.31, 32.76], [3.95, 4.67, 53.39], [0.66, 4.65, 53.66], [0.81, 2.6, 51.78], [3.68, 2.46, 51.58], [3.95, 4.86, 49.32], [0.7, 4.68, 49.4], [0.86, 2.79, 47.34], [3.69, 2.52, 47.35], [3.85, 4.96, 45.26], [0.7, 4.69, 45.26], [0.86, 2.79, 43.18], [3.69, 2.52, 43.18], [3.85, 4.96, 41.1], [0.7, 4.69, 41.1], [0.86, 2.79, 39.01], [3.69, 2.52, 39.02], [3.97, 4.9, 36.76], [0.84, 4.72, 36.96], [0.8, 2.82, 34.84], [3.91, 2.62, 34.94], [4.48, 6.49, 31.63], [0.78, 4.57, 32.73]], "largest_force_eV_per_A": 0.049}, "notes_on_the_results": {"warnings": ["In r²SCAN's narrower gaps the two crystals' bands overlap, so charge that passes between them may make the offsets too small.", "The joined cell has rearranged, moving an atom of O in Zn₂SnO₄ by 2.4 Å and an atom of Ge in GeTe by 2.0 Å, and another search could end elsewhere.", "The crystals have begun to react or mix, and the values include that. These atoms have lost at least half of their shortest bonds to their own crystal, and are bonded to the other: 1 O of Zn₂SnO₄ (from Zn to Ge) and 2 Ge of GeTe (from Te to O).", "The comparison with measurements had no search of the whole zone, and took every spin–orbit shift from r²SCAN, so it doesn't test how the edges of GeTe are found here."]}, "run_times": ["structure search with the learned potential PET-MAD and D3 (156 atoms): 426 s on 16 vCPUs (Intel Xeon).", "r²SCAN+rVV10 potentials and edges of a bulk crystal in our DFT code, 2 runs (2 to 14 atoms): 10 to 11 s each on 16 vCPUs (AMD EPYC).", "HSE06 band edges of a bulk crystal in our DFT code, 2 runs (2 to 14 atoms): 11 to 15 s each on 16 vCPUs (AMD EPYC).", "r²SCAN+rVV10 relaxation of a slab in our DFT code, 5 runs (44 to 156 atoms): 39 to 748 s each on 16 vCPUs (AMD EPYC).", "r²SCAN+rVV10 single point of a slab in our DFT code, 5 runs (44 to 156 atoms): 25 to 310 s each on 16 vCPUs (AMD EPYC, Intel Xeon).", "HSE06 band edges of Zn₂SnO₄, at listed points and over the zone, in our DFT code (14 atoms): 13 s on 16 vCPUs (Intel Xeon).", "HSE06 band edges of GeTe, at listed points and over the zone, in our DFT code (2 atoms): 11 s on 16 vCPUs (AMD EPYC).", "HSE06 band edges of GeTe over the zone, without and with spin–orbit coupling, each started from r²SCAN, in our DFT code (2 atoms): 110 s on 16 vCPUs (Intel Xeon)."]}